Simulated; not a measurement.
{"formula": "FrSnSe2S", "space_group": "P-1", "property": "orbital make-up of the electronic states", "method": {"name": "r²SCAN+rVV10, with Löwdin's projections of the states", "program": "our DFT code", "known_error": "In our tests on 61 crystals, our DFT code and VASP agreed within 0.05 eV on a centre and 1 point on a share nine times in ten, but another choice of orbitals often changes a share by 10 to 60% of itself, and typically moves a centre by 0.1 eV, or by 0.3 for an early metal's d and 0.7 for a metal's p."}, "notes": ["Our DFT code projects the states on free atoms' orbitals, made orthogonal by Löwdin's method, and our own script averages over energy, so counts and shares are approximate.", "A shell's centre is the mean energy of the middle 80% of its filled states, over all its element's atoms, and its marks are the means around their 10% and 90% points. Its count includes its share of the bonds, so a formally empty shell has one too.", "Energies are from the valence-band top, and states are counted down to −17 eV. A shell may have gaps between its marks, so its centre is a mean and needn't be a level. Weight in a distant band can pull a mark far out, and the centre too.", "The shares of the highest filled and the lowest empty state are means over any states that are degenerate with them. Those within 0.3 eV can differ, since a flatter band nearby can outweigh that state.", "The rest of the states lies in shells that aren't named, such as most elements' outer s, or in no orbital, as between the atoms. Most metals' empty p shells aren't projected on, so their neighbours' counts and shares take in part of that weight.", "These states are calculated without spin–orbit coupling, which would split Se 4p and Sn 5p.", "The remaining notes are on the crystal's structure and ground state.", "Nearly all the compounds of Fr from which the hull is built are copies of like elements' compounds, so a missing competing phase is likelier than usual.", "The gap in r²SCAN+rVV10 is typically 20 to 30% too narrow, by our tests."], "structure": {"cell": {"a": 7.004, "b": 6.977, "c": 7.999, "alpha": 92.49, "beta": 115.42, "gamma": 108.38}, "sites": [["Fr", "2i", 0.2446, 0.1701, 0.3881], ["Sn", "2i", 0.2196, 0.5134, 0.9305], ["Se", "2i", 0.1828, 0.6227, 0.6132], ["Se", "2i", 0.3437, 0.2057, 0.9518], ["S", "2i", 0.2106, 0.6775, 0.2002]], "relaxed_in": "r²SCAN+rVV10", "starting_structure": "a guess, made by putting other elements into another crystal's structure, with its cell estimated from like compounds, by learned potentials and a fit to DFT's volumes"}, "values": {"filled_shells": {"Sn 5s": {"electrons_per_atom": 1.2, "centre_eV": -7.74, "lower_mark_eV": -13.3, "upper_mark_eV": -5.4}, "Sn 5p": {"electrons_per_atom": 2.0, "centre_eV": null, "lower_mark_eV": null, "upper_mark_eV": -1.8}, "Se 4p": {"electrons_per_atom": 4.5, "centre_eV": -1.9, "lower_mark_eV": -5.1, "upper_mark_eV": -0.4}, "S 3p": {"electrons_per_atom": 4.8, "centre_eV": -1.99, "lower_mark_eV": -5.2, "upper_mark_eV": -0.6}}, "shares_within_0.3_eV_of_the_valence_band_top_percent": {"Se 4p": 92, "S 3p": 4, "Sn 5p": 1, "the rest": 3}, "shares_within_0.3_eV_of_the_conduction_band_bottom_percent": {"Sn 5s": 35, "Se 4p": 31, "S 3p": 23, "Sn 5p": 3, "the rest": 9}, "shares_of_the_highest_filled_state_percent": {"Se 4p": 94, "S 3p": 3, "Sn 5p": 1, "the rest": 2}, "shares_of_the_lowest_empty_state_percent": {"Sn 5s": 36, "Se 4p": 30, "S 3p": 25, "Sn 5p": 1, "the rest": 7}}, "ground_state": {"method": "r²SCAN+rVV10", "program": "our DFT code", "energy_above_hull_meV_per_atom": 0, "magnetic_order": "none"}, "notes_on_the_results": {"notes": ["Part of Sn 5p lies far down, among the s bands, which pull its lower mark down to −12.5 eV, and can pull its centre too, which comes out at −5.25 eV, so neither is given as a value."]}, "run_times": {"this_property": ["Our DFT code, r²SCAN+rVV10 single point with density of states (10 atoms, 80 k-points, 720-point k-mesh for the density of states): 1.9 min on 16 vCPUs (Intel Xeon)."]}}